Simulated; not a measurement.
{"material": "Fd-3m ZrW₂(110) on F-43m SiC(110)", "family": "metals on semiconductors and insulators", "design": {"substrate": "SiC", "film": "ZrW2", "fit": 1}, "method": "One abrupt interface between two stoichiometric slabs in vacuum, at 0 K, with the film strained to the substrate. Each crystal was relaxed beforehand in r²SCAN+rVV10 in VASP. The learned potential PET-MAD ranked its faces and endings, and with D3 chose the arrangement, and but for a ferromagnet set the film's thinning and inner displacements and each slab's far face, which DFT holds as they are. r²SCAN+rVV10 in our DFT code (PAW, 480 eV, dipole correction) relaxed up to 6 Å on each side of the interface, and the same atoms of each slab alone, for up to three pairs of endings. The values are those of the pair with the highest work of separation less what its two cuts cost in the potential. Band edges are those of the unstrained bulk crystals in HSE06, plus any spin–orbit shift from r²SCAN in VASP, lined up by the atoms' potentials in each slab's middle, and followed to the interface along any field there.", "check_against_measurements": {"summary": "The barriers were compared with published measurements on 249 pairs, whatever face was measured and with a pair's two barriers related by its measured gap, and were 0.45 eV off for electrons and 0.53 for holes (root mean square), with the largest misses on wide gaps. Their differences between two substrates under one metal beat predicting none, though for electrons only narrowly without the gaps of over 5 eV, but those between two metals on one substrate didn't: they were 0.44 eV off against 0.38, though 70% of those measured at 0.2 eV or more had the right sign. The works were compared with those of 62 pairs, mostly from liquid drops on ceramics or glass and then raised by 28% (the median by which the solid metals' calculated surface energies exceed their liquids' measured surface tensions), and were 0.76 J/m² too high on average, most of all on nitrides, SiC and diamond, and their differences were worse than predicting none (1.04 against 0.54 J/m²). The dipole is unchecked. Where two metals' barriers were calculated to differ by 0.65 eV or more, the measured difference was typically a third of that, so a ranking of metals is the calculation's, and may not hold in real contacts. The 25 electron barriers that were calculated at 0.6 eV or less, with 1.5 eV or more for holes, were 0.5 eV too low on average. About a fifth of the library was added after this comparison: most of its magnets, ordered alloys and semimetals, every crystal of over 24 atoms, and those with Pr, Nd or a noble gas. Eleven electron barriers with those metals, seven of them Cr's, were then 0.77 eV off, or 0.43 without Cr on BN, which was 2.2 eV too low. Three more were stopped unfinished.", "properties": {"electron barrier": {"bar": "missed, with an error in a change of substrate of 0.63 eV, against a bar of 0.40 and 1.31 for predicting no change", "least_change_taken_as_resolved": "0.65 eV"}, "hole barrier": {"bar": "missed, with an error in a change of substrate of 0.80 eV, against a bar of 0.40 and 1.71 for predicting no change", "least_change_taken_as_resolved": "0.8 eV"}}, "failed": {"a barrier's change between two metals on one substrate": "an error of 0.44 eV, against a bar of 0.40 and 0.38 for predicting no change", "work of separation": "an error in a change of 1.04 J/m², against a bar of 0.45 and 0.54 for predicting no change"}}, "known_limit": "Against measurements of liquid metals on crystals with a gap, this method's works of separation did worse than predicting no change. They are those of ideal, clean faces, and can be many times the measured ones, above all on diamond, SiC and nitrides. Where a line on other endings gives only their values, their warnings weren't printed. Such an ending may have a field, charge in its bands, next to no gap or rearranged atoms, as about half of those in a test of junctions did. Our DFT code often warns that a k-mesh, which is shifted off Γ, lacks the crystal's symmetry. For 107 bulk crystals with that warning, the HSE06 gaps were within 0.1 eV of VASP's. Its effect on the slabs is untested.", "warnings": ["Nothing tests whether the two crystals would react, or whether this interface could be grown. Other faces, endings or oxygen contents can give very different values."], "caution": "Some of these results are doubtful; see the notes after them.", "substrate": {"formula": "SiC", "space_group": "F-43m", "lattice_lengths_A": [4.35, 4.35, 4.35], "face": "(110)", "cells_in_the_ending": 1, "outer_planes_before_relaxing": "SiC, SiC at 1.5 Å", "hse06_gap_eV": 2.22, "spin_orbit_coupling_included": false, "bare_ionisation_energy_eV": 6.72, "bare_electron_affinity_eV": 4.49}, "film": {"formula": "ZrW2", "space_group": "Fd-3m", "lattice_lengths_A": [7.607, 7.607, 7.607], "face": "(110)", "cells_in_the_ending": 1, "outer_planes_before_relaxing": "W, Zr₂W₂ at 1.3 Å, W₂ at 2.7 Å", "bare_work_function_eV": 4.15}, "fit": "1 cell of ZrW₂(110) on 3 of SiC(110), with [1-10] along [1-1-2], in 40.1 Å² and 102 atoms; the film is strained by −0.9% and −0.9% in the plane and +0.7% along its normal", "values": {"electron_barrier_eV": 0.22, "hole_barrier_eV": 2.01, "work_of_separation_J_per_m2": 4.57, "shortest_distance_across_A": 2.06, "interface_dipole_eV": -0.55}, "standard_errors": {"work_of_separation_J_per_m2": 0.03, "electron_barrier_eV": 0.24, "hole_barrier_eV": 0.24, "interface_dipole_eV": 0.24, "shortest_distance_across_A": 0.09}, "definitions": {"electron_barrier_eV": "The substrate's conduction edge less the Fermi level.", "hole_barrier_eV": "The Fermi level less the substrate's valence edge.", "work_of_separation_J_per_m2": "The energy to part the interface into two relaxed slabs, with the film still strained.", "shortest_distance_across_A": "The shortest distance between an atom of the substrate and one of the film.", "interface_dipole_eV": "How far joining raises the film's levels against the substrate's, from where a common vacuum level puts them.", "standard_errors": "Rough allowances for tied endings, a field in a slab or charge in r²SCAN's bands. They aren't statistical, and leave out the method's own error."}, "search": ["the learned potential PET-MAD, with D3's dispersion, relaxed 32 placings of 3 pairs of endings, and has a work of separation of 4.53 J/m² for this one", "SiC ends, before relaxing and in one cell of its face, in SiC, SiC at 1.5 Å", "ZrW₂ ends, before relaxing and in one cell of its face, in W, Zr₂W₂ at 1.3 Å, W₂ at 2.7 Å"], "other_endings": ["in the same DFT with ZrW₂ ending in Zr₂W₂, W₂ at 1.3 Å, Zr₂W₂ at 2.7 Å, which ranks 0.02 J/m² behind: electron barrier 0.69 eV, hole barrier 1.54 eV, dipole −1.04 eV and work of separation 4.53 J/m²", "in the same DFT with ZrW₂ ending in W₂, Zr₂W₂ at 1.3 Å, W₂ at 2.7 Å, which ranks 0.05 J/m² behind: electron barrier −0.07 eV, hole barrier 2.30 eV, dipole −0.69 eV and work of separation 4.51 J/m²", "another pair of endings ties with the first, in this ranking or in the potential's alone, so its values could have come first"], "bonding": "shortest distance across 2.06 Å (W–C, the film's atom first); contacts within 1.17 times their covalent radii and 0.7 Å of both atoms' shortest: W–C 12.5 per nm² at 2.06–2.56 Å, Zr–C 5.0 per nm² at 2.37–2.61 Å, W–Si 14.9 per nm² at 2.47–3.13 Å, Zr–Si 10.0 per nm² at 2.74–2.81 Å", "structure": {"cell_A": [[3.076, 4.35, 0.0], [-6.152, 4.35, 0.0], [0.0, 0.0, 44.8]], "symbols": "Si C Si C Si C Si C Si C Si C Si C Si C Si C Si C Si C Si C Si C Si C Si C Si C Si C Si C Si C Si C Si C Si C Si C Si C Si C Si C Si C Si C Si C Si C Si C Si C Si C Si C Si C Si C W Zr Zr W W W W Zr Zr W W W W Zr Zr W W W W Zr Zr W W W W Zr Zr W W W", "substrate_atoms": 72, "positions_from_the_learned_potential_A": [[-1.54, 6.3, 7.2], [-3.08, 5.48, 6.97], [-3.08, 4.35, 8.44], [-4.62, 3.29, 8.47], [-1.54, 6.52, 10.04], [-3.08, 5.43, 10.02], [-3.08, 4.35, 11.56], [-4.62, 3.27, 11.56], [-1.54, 6.53, 13.1], [-3.08, 5.44, 13.1], [-3.08, 4.35, 14.64], [-1.54, 7.61, 14.64], [-1.54, 6.53, 16.17], [-3.08, 5.44, 16.17], [-3.08, 4.35, 17.71], [-1.54, 7.61, 17.71], [-1.54, 6.52, 19.24], [-3.08, 5.43, 19.27], [-3.09, 4.34, 20.81], [-1.55, 7.6, 20.79], [-1.54, 6.5, 22.32], [-3.09, 5.41, 22.4], [-3.04, 4.07, 23.87], [-1.63, 7.54, 23.84], [-4.62, 6.3, 7.2], [-0.0, 1.13, 6.97], [-0.0, 0.0, 8.44], [1.54, 3.29, 8.47], [-4.62, 6.52, 10.04], [-0.0, 1.08, 10.02], [-0.0, 0.0, 11.56], [1.54, 3.27, 11.56], [-4.61, 6.53, 13.1], [0.0, 1.09, 13.1], [-6.15, 4.35, 14.64], [1.54, 3.26, 14.64], [1.54, 2.18, 16.17], [0.0, 1.09, 16.17], [-6.15, 4.35, 17.71], [1.54, 3.26, 17.71], [-4.61, 6.52, 19.23], [0.0, 1.09, 19.24], [-6.14, 4.35, 20.74], [1.55, 3.27, 20.76], [1.52, 2.19, 22.26], [0.01, 1.12, 22.23], [0.08, 0.18, 23.82], [1.55, 3.34, 23.76], [-1.54, 1.95, 7.2], [-0.0, 5.48, 6.97], [-0.0, 4.35, 8.44], [-1.54, 3.29, 8.47], [-1.54, 2.17, 10.04], [-0.0, 5.43, 10.02], [-0.0, 4.35, 11.56], [-1.54, 3.27, 11.56], [-1.54, 2.18, 13.1], [0.0, 5.44, 13.1], [0.0, 4.35, 14.64], [-1.54, 3.26, 14.64], [-1.54, 2.18, 16.17], [0.0, 5.44, 16.17], [0.0, 4.35, 17.71], [-1.54, 3.26, 17.71], [-1.54, 2.18, 19.25], [0.0, 5.44, 19.24], [0.01, 4.37, 20.77], [-1.53, 3.28, 20.8], [-1.51, 2.19, 22.34], [0.02, 5.48, 22.3], [0.01, 4.37, 23.79], [-1.39, 3.18, 23.93], [-3.83, 6.44, 37.83], [-1.58, 4.85, 36.66], [-4.65, 3.76, 36.65], [-0.02, 2.09, 36.77], [1.54, 4.29, 36.77], [-2.28, 2.09, 35.51], [-3.83, 6.44, 35.36], [-0.01, 0.47, 34.08], [0.01, 3.73, 34.1], [-1.5, 6.44, 34.07], [-3.05, 4.24, 34.07], [-3.83, 6.44, 32.7], [-2.29, 2.09, 32.71], [-1.52, 4.81, 31.36], [-4.6, 3.72, 31.36], [0.01, 2.09, 31.36], [1.55, 4.27, 31.36], [-2.28, 2.08, 30.01], [-3.84, 6.45, 29.99], [-0.01, 0.48, 28.63], [0.02, 3.71, 28.62], [-1.51, 6.44, 28.68], [-3.05, 4.27, 28.67], [-3.84, 6.46, 27.29], [-2.27, 2.08, 27.29], [-1.47, 4.73, 26.1], [-4.61, 3.81, 26.12], [-0.11, 2.06, 25.72], [1.54, 4.29, 25.88], [-3.34, 6.36, 24.75]], "relaxed_positions_A": [[-1.54, 6.3, 7.2], [-3.08, 5.48, 6.97], [-3.08, 4.35, 8.44], [-4.62, 3.29, 8.47], [-1.54, 6.52, 10.04], [-3.08, 5.43, 10.02], [-3.08, 4.35, 11.56], [-4.62, 3.27, 11.56], [-1.54, 6.53, 13.1], [-3.08, 5.44, 13.1], [-3.08, 4.35, 14.64], [-1.54, 7.61, 14.64], [-1.54, 6.53, 16.17], [-3.08, 5.44, 16.17], [-3.08, 4.35, 17.71], [-1.54, 7.61, 17.71], [-1.54, 6.52, 19.25], [-3.08, 5.43, 19.26], [-3.09, 4.33, 20.8], [-1.55, 7.6, 20.78], [-1.54, 6.5, 22.32], [-3.09, 5.41, 22.38], [-3.03, 4.09, 23.87], [-1.61, 7.57, 23.82], [-4.62, 6.3, 7.2], [-0.0, 1.13, 6.97], [-0.0, 0.0, 8.44], [1.54, 3.29, 8.47], [-4.62, 6.52, 10.04], [-0.0, 1.08, 10.02], [-0.0, 0.0, 11.56], [1.54, 3.27, 11.56], [-4.61, 6.53, 13.1], [0.0, 1.09, 13.1], [-6.15, 4.35, 14.64], [1.54, 3.26, 14.64], [1.54, 2.18, 16.17], [0.0, 1.09, 16.17], [-6.15, 4.35, 17.71], [1.54, 3.26, 17.71], [-4.62, 6.52, 19.24], [-0.0, 1.09, 19.24], [-6.15, 4.34, 20.76], [1.54, 3.27, 20.78], [1.52, 2.18, 22.3], [0.0, 1.11, 22.25], [0.1, 0.22, 23.88], [1.52, 3.31, 23.83], [-1.54, 1.95, 7.2], [-0.0, 5.48, 6.97], [-0.0, 4.35, 8.44], [-1.54, 3.29, 8.47], [-1.54, 2.17, 10.04], [-0.0, 5.43, 10.02], [-0.0, 4.35, 11.56], [-1.54, 3.27, 11.56], [-1.54, 2.18, 13.1], [0.0, 5.44, 13.1], [0.0, 4.35, 14.64], [-1.54, 3.26, 14.64], [-1.54, 2.18, 16.17], [0.0, 5.44, 16.17], [0.0, 4.35, 17.71], [-1.54, 3.26, 17.71], [-1.54, 2.18, 19.26], [0.0, 5.44, 19.25], [0.0, 4.36, 20.8], [-1.54, 3.27, 20.82], [-1.51, 2.19, 22.37], [0.02, 5.47, 22.33], [-0.01, 4.39, 23.85], [-1.41, 3.16, 23.97], [-3.85, 6.33, 37.9], [-1.6, 4.74, 36.73], [-4.68, 3.65, 36.71], [-0.04, 1.98, 36.83], [1.52, 4.18, 36.83], [-2.31, 1.97, 35.58], [-3.85, 6.33, 35.42], [-0.03, 0.36, 34.14], [-0.02, 3.62, 34.16], [-1.52, 6.33, 34.13], [-3.07, 4.13, 34.13], [-3.85, 6.33, 32.77], [-2.31, 1.98, 32.77], [-1.55, 4.7, 31.42], [-4.62, 3.61, 31.42], [-0.01, 1.98, 31.42], [1.53, 4.16, 31.42], [-2.31, 1.97, 30.07], [-3.86, 6.34, 30.06], [-0.04, 0.36, 28.68], [0.0, 3.59, 28.68], [-1.55, 6.34, 28.72], [-3.08, 4.16, 28.72], [-3.87, 6.34, 27.32], [-2.31, 1.98, 27.35], [-1.53, 4.62, 26.13], [-4.63, 3.69, 26.14], [-0.12, 1.96, 25.82], [1.53, 4.2, 25.89], [-3.3, 6.39, 24.74]], "largest_force_eV_per_A": 0.035}, "notes_on_the_results": {"warnings": ["The slab of SiC carries a field, by which its levels are put 0.13 eV lower at the interface than in its middle. The values are less sure for that.", "Alone, the slab of SiC has states deep in its gap, as a face that isn't fully reconstructed does. Its bare levels, the dipole and the work may therefore be far from a real surface's."]}, "run_times": ["structure search with the learned potential PET-MAD and D3 (102 atoms): 201 s on 16 vCPUs (AMD EPYC).", "r²SCAN+rVV10 potentials and edges of a bulk crystal in our DFT code (2 atoms): 6 s on 16 vCPUs (Intel Xeon).", "HSE06 band edges of a bulk crystal in our DFT code (2 atoms): 8 s on 16 vCPUs (Intel Xeon).", "r²SCAN+rVV10 relaxation of a slab in our DFT code, 7 runs (30 to 102 atoms): 35 to 244 s each on 16 vCPUs (AMD EPYC, Intel Xeon).", "r²SCAN+rVV10 single point of a slab in our DFT code, 7 runs (30 to 102 atoms): 20 to 131 s each on 16 vCPUs (AMD EPYC, Intel Xeon)."]}